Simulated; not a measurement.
{"formula": "Nb2V3Pt", "space_group": "P6_3/mmc", "property": "orbital make-up of the electronic states", "method": {"name": "r²SCAN, with Löwdin's projections of the states", "program": "our DFT code", "known_error": "In our tests on 61 crystals, our DFT code and VASP agreed within 0.05 eV on a centre and 1 point on a share nine times in ten, but another choice of orbitals often changes a share by 10 to 60% of itself, and typically moves a centre by 0.1 eV, or by 0.3 for an early metal's d and 0.7 for a metal's p."}, "notes": ["Our DFT code projects the states on free atoms' orbitals, made orthogonal by Löwdin's method, and our own script averages over energy, so counts and shares are approximate.", "A shell's centre is the mean energy of the middle 80% of its filled states, over all its element's atoms, and its marks are the means around their 10% and 90% points. Its count includes its share of the bonds, so a formally empty shell has one too.", "Energies are from the Fermi level, and states are counted down to −12 eV, or −17 for Nb 4d and V 3d. A shell may have gaps between its marks, so its centre is a mean and needn't be a level. Weight in a distant band can pull a mark far out, and the centre too.", "Densities of states are of both spins, and are converged to about 5%, except beside narrow peaks and in dips. Those at the Fermi level are averaged over about 0.1 eV, so beside a steep edge they take in its tail.", "The rest of the states lies in shells that aren't named, such as most elements' outer s, or in no orbital, as between the atoms. Most metals' empty p shells aren't projected on, so their neighbours' counts and shares take in part of that weight.", "These states are calculated without spin–orbit coupling, which would split Pt 5d."], "structure": {"cell": {"a": 5.008, "c": 8.448}, "sites": [["Nb", "4f", "1/3", "2/3", 0.0585], ["V", "6h", 0.826, 0.652, 0.25], ["Pt", "2a", 0, 0, 0]], "relaxed_in": "r²SCAN", "starting_structure": "a guess, made by putting other elements into another crystal's structure, and relaxing or resizing it with learned potentials"}, "values": {"filled_shells": {"Nb 4d": {"electrons_per_atom": 4.2, "centre_eV": -2.02, "lower_mark_eV": -4.8, "upper_mark_eV": -0.6}, "V 3d": {"electrons_per_atom": 4.0, "centre_eV": -1.67, "lower_mark_eV": -4.1, "upper_mark_eV": -0.4}, "Pt 5d": {"electrons_per_atom": 8.7, "centre_eV": -4.78, "lower_mark_eV": -5.4, "upper_mark_eV": -2.6}}, "states_at_the_fermi_level_per_eV_per_atom": 0.95, "mean_states_per_eV_per_atom_in_ranges_from_the_fermi_level": {"−1.5 to 0 eV": 1.11, "−0.3 to 0 eV": 0.82, "0 to 0.3 eV": 1.06, "0 to 1.5 eV": 0.92}, "shares_at_the_fermi_level_percent": {"V 3d": 51, "Nb 4d": 35, "Pt 5d": 7, "the rest": 7}, "states_at_the_fermi_level_per_eV_per_atom_of_its_element": {"Nb 4d": 0.99, "V 3d": 0.97, "Pt 5d": 0.41}}, "ground_state": {"method": "r²SCAN", "program": "our DFT code", "energy_above_hull_meV_per_atom": 10, "magnetic_order": "none"}, "notes_on_the_results": {"notes": ["Within 1.5 eV of the Fermi level the density of states, per eV and atom and averaged over about 0.1 eV, is highest (1.64) at the lower end of that range. Within 1.5 eV of the Fermi level it is lowest (0.38) at +1.10 eV."]}, "run_times": {"this_property": ["Our DFT code, r²SCAN single point with density of states (12 atoms, 320 k-points, 1,800-point k-mesh for the density of states): 16 s on 16 vCPUs (AMD EPYC)."]}}